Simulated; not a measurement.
{"material": "I4/mmm WSi₂(001) on P-3m1 HfS₂(0001)", "family": "metals on semiconductors and insulators", "design": {"substrate": "HfS2", "film": "WSi2", "fit": 1}, "method": "One abrupt interface between two stoichiometric slabs in vacuum, at 0 K, with the film strained to the substrate. Indices are on the axes of each space group's standard setting. Each crystal was relaxed beforehand in r²SCAN+rVV10 in VASP. The learned potential PET-MAD ranked its faces and endings, and with D3 chose the arrangement, and but for magnetic metals and some other magnets set the film's thinning and inner displacements and each slab's far face, which DFT holds as they are. r²SCAN+rVV10 in our DFT code (PAW, 480 eV, dipole correction) relaxed up to 6 Å on each side of the interface, and the same atoms of each slab alone, for up to three pairs of endings. The values are those of the pair with the highest work of separation less the cost of its two cuts, which is the potential's less what the bare slabs gain in DFT. Band edges are those of the unstrained bulk crystals in HSE06, plus any spin–orbit shift from r²SCAN in VASP, lined up by the atoms' potentials in each slab's middle, and followed to the interface along any field there.", "check_against_measurements": {"summary": "The barriers were compared with published measurements on 249 pairs, whatever face was measured and with a pair's two barriers related by its measured gap, and were 0.45 eV off for electrons and 0.53 for holes (root mean square), with the largest misses on wide gaps. Their differences between two substrates under one metal beat predicting none, though for electrons only narrowly without the gaps of over 5 eV, but those between two metals on one substrate didn't: they were 0.44 eV off against 0.38, though 70% of those measured at 0.2 eV or more had the right sign. The works were compared with those of 62 pairs, mostly from liquid drops on ceramics or glass and then raised by 28% (the median by which the solid metals' calculated surface energies exceed their liquids' measured surface tensions), and were 0.76 J/m² too high on average, most of all on nitrides, SiC and diamond, and their differences were worse than predicting none (1.04 against 0.54 J/m²). The dipole is unchecked. Where two metals' barriers were calculated to differ by 0.65 eV or more, the measured difference was typically a third of that, so a ranking of metals is the calculation's, and may not hold in real contacts. The 25 electron barriers that were calculated at 0.6 eV or less, with 1.5 eV or more for holes, were 0.5 eV too low on average. About a fifth of the library was added after this comparison: most of its magnets, ordered alloys and semimetals, every crystal of over 24 atoms, and those with Pr, Nd or a noble gas. Eleven electron barriers with those metals, seven of them Cr's, were then 0.77 eV off, or 0.43 without Cr on BN, which was 2.2 eV too low. Three more were stopped unfinished.", "properties": {"electron barrier": {"bar": "missed, with an error in a change of substrate of 0.63 eV, against a bar of 0.40 and 1.31 for predicting no change", "least_change_taken_as_resolved": "0.65 eV"}, "hole barrier": {"bar": "missed, with an error in a change of substrate of 0.80 eV, against a bar of 0.40 and 1.71 for predicting no change", "least_change_taken_as_resolved": "0.8 eV"}}, "failed": {"a barrier's change between two metals on one substrate": "an error of 0.44 eV, against a bar of 0.40 and 0.38 for predicting no change", "work of separation": "an error in a change of 1.04 J/m², against a bar of 0.45 and 0.54 for predicting no change"}}, "known_limit": "Against measurements of liquid metals on crystals with a gap, this method's works of separation did worse than predicting no change. They are those of ideal, clean faces, and can be many times the measured ones, above all on diamond, SiC and nitrides.", "warnings": ["Nothing tests how far the two crystals would react in time, or whether this interface could be grown. Other faces, endings or oxygen contents can give very different values."], "caution": "Some of these results are doubtful; see the notes after them.", "substrate": {"formula": "HfS2", "space_group": "P-3m1", "lattice_lengths_A": [3.63, 3.63, 5.885], "face": "(0001)", "cells_in_the_ending": 1, "outer_planes_before_relaxing": "S, Hf at 1.4 Å, S at 2.9 Å", "on_the_relaxed_bare_face": "each element's outermost atom lies at a depth of 0.0 Å for S and 1.4 Å for Hf", "hse06_gap_eV": 1.85, "r2scan_rvv10_gap_without_spin_orbit_coupling_eV": 1.33, "spin_orbit_coupling_included": true, "bare_ionisation_energy_eV": 6.81, "bare_electron_affinity_eV": 4.96}, "film": {"formula": "WSi2", "space_group": "I4/mmm", "lattice_lengths_A": [3.204, 3.204, 7.795], "face": "(001)", "cells_in_the_ending": 1, "outer_planes_before_relaxing": "Si, W at 1.3 Å, Si at 2.6 Å", "on_the_relaxed_bare_face": "each element's outermost atom lies at a depth of 0.0 Å for Si and 1.3 Å for W", "note": "The lattice lengths are the unstrained crystal's, and the bare levels the strained film's.", "bare_work_function_eV": 4.66}, "fit": "8 cells of WSi₂(001) on 7 of HfS₂(0001), with [010] along [1-100], in 79.9 Å² and 156 atoms; the film is strained by −0.9% and −1.9% in the plane and +0.7% along its normal", "values": {"electron_barrier_eV": 0.22, "hole_barrier_eV": 1.63, "work_of_separation_J_per_m2": 0.77, "shortest_distance_across_A": 2.22, "interface_dipole_eV": -0.52}, "standard_errors": {"electron_barrier_eV": 0.2, "hole_barrier_eV": 0.2, "interface_dipole_eV": 0.2}, "definitions": {"electron_barrier_eV": "The substrate's conduction edge less the Fermi level.", "hole_barrier_eV": "The Fermi level less the substrate's valence edge.", "work_of_separation_J_per_m2": "The energy to part the interface into two relaxed slabs, with the film still strained.", "shortest_distance_across_A": "The shortest distance between an atom of the substrate and one of the film.", "interface_dipole_eV": "How far joining raises the film's levels against the substrate's, from where a common vacuum level puts them.", "standard_errors": "Rough allowances for tied endings, a field in a slab, charge in r²SCAN's bands or a semimetal's gap on the k-mesh. They aren't statistical, and leave out the method's own error."}, "search": ["the learned potential PET-MAD, with D3's dispersion, relaxed 32 placings, and has a work of separation of 0.97 J/m² for this one", "HfS₂ ends, before relaxing and in one cell of its face, in S, Hf at 1.4 Å, S at 2.9 Å", "WSi₂ ends, before relaxing and in one cell of its face, in Si, W at 1.3 Å, Si at 2.6 Å"], "other_endings": [], "bonding": "shortest distance across 2.22 Å (Si–S, the film's atom first); contacts within 1.17 times their covalent radii and 0.7 Å of both atoms' shortest: Si–S 8.8 per nm² at 2.22–2.44 Å, Si–Hf 1.3 per nm² at 3.05 Å", "structure": {"cell_A": [[0.0, 6.287, 0.0], [-12.704, -3.144, 0.0], [0.0, 0.0, 48.0]], "symbols": "S Hf S S Hf S S Hf S S Hf S S Hf S S Hf S S Hf S S Hf S S Hf S S Hf S S Hf S S Hf S S Hf S S Hf S S Hf S S Hf S S Hf S S Hf S S Hf S S Hf S S Hf S S Hf S S Hf S S Hf S S Hf S S Hf S S Hf S S Hf S Si W Si Si W Si Si W Si Si W Si Si W Si Si W Si Si W Si Si W Si Si W Si Si W Si Si W Si Si W Si Si W Si Si W Si Si W Si Si W Si Si W Si Si W Si Si W Si Si W Si Si W Si Si W Si Si W Si Si W Si", "substrate_atoms": 84, "positions_from_the_learned_potential_A": [[-9.08, 1.04, 7.45], [-10.89, -0.01, 8.89], [-10.89, 2.09, 10.32], [-9.07, 1.05, 13.34], [-10.89, -0.0, 14.77], [-10.89, 2.1, 16.21], [-9.07, 1.05, 19.22], [-10.89, -0.0, 20.66], [-10.89, 2.1, 22.09], [-9.05, 1.02, 25.06], [-10.9, -0.0, 26.41], [-10.85, 2.1, 27.94], [-5.45, 1.04, 7.45], [-7.27, -0.01, 8.89], [-7.26, 2.09, 10.32], [-5.44, 1.05, 13.34], [-7.26, -0.0, 14.77], [-7.26, 2.1, 16.21], [-5.44, 1.05, 19.22], [-7.26, -0.0, 20.66], [-7.26, 2.1, 22.09], [-5.48, 1.02, 25.06], [-7.26, -0.05, 26.52], [-7.27, 2.12, 27.95], [-7.26, 4.18, 7.45], [-9.08, 3.13, 8.89], [-9.08, -1.06, 10.32], [-7.26, 4.19, 13.34], [-9.07, 3.14, 14.77], [-9.07, -1.05, 16.21], [-7.26, 4.19, 19.22], [-9.07, 3.14, 20.66], [-9.07, -1.05, 22.09], [-7.27, 4.21, 25.02], [-9.09, 3.18, 26.38], [-9.19, -1.09, 27.91], [-1.82, 1.04, 7.45], [-3.64, -0.01, 8.89], [-3.63, 2.09, 10.32], [-1.81, 1.05, 13.34], [-3.63, -0.0, 14.77], [-3.63, 2.1, 16.21], [-1.81, 1.05, 19.22], [-3.63, -0.0, 20.66], [-3.63, 2.1, 22.09], [-1.82, 1.06, 25.0], [-3.63, -0.0, 26.41], [-3.69, 2.1, 27.93], [-3.63, 4.18, 7.45], [-5.45, 3.13, 8.89], [-5.45, -1.06, 10.32], [-3.63, 4.19, 13.34], [-5.44, 3.14, 14.77], [-5.44, -1.05, 16.21], [-3.63, 4.19, 19.22], [-5.44, 3.14, 20.66], [-5.44, -1.05, 22.09], [-3.63, 4.2, 24.99], [-5.44, 3.17, 26.38], [-5.34, -1.09, 27.92], [-10.89, -2.1, 7.45], [-0.01, 6.27, 8.89], [-0.0, 2.09, 10.32], [-10.89, -2.1, 13.34], [0.0, 0.0, 14.77], [-0.0, 2.1, 16.21], [-10.89, -2.1, 19.22], [0.0, 0.0, 20.66], [-0.0, 2.1, 22.09], [-10.9, -2.08, 24.99], [-0.01, 0.03, 26.39], [-0.11, 2.09, 27.93], [-0.0, 4.18, 7.45], [-1.82, 3.13, 8.89], [-1.82, 5.23, 10.32], [-0.0, 4.19, 13.34], [-1.81, 3.14, 14.77], [-1.81, 5.24, 16.21], [-0.0, 4.19, 19.22], [-1.81, 3.14, 20.66], [-1.81, 5.24, 22.09], [-0.0, 4.2, 25.0], [-1.82, 3.17, 26.38], [-1.72, 5.23, 27.93], [-4.09, 2.14, 40.55], [-2.51, 0.57, 39.23], [-4.09, 2.14, 37.98], [-2.51, 0.57, 36.67], [-4.1, 2.14, 35.37], [-2.51, 0.57, 34.07], [-4.09, 2.14, 32.77], [-2.51, 0.57, 31.49], [-4.09, 2.14, 30.22], [-4.09, -1.0, 40.55], [-2.51, 3.71, 39.23], [-4.09, -1.0, 37.98], [-2.51, 3.71, 36.67], [-4.1, -1.0, 35.37], [-2.51, 3.71, 34.07], [-4.09, -1.0, 32.77], [-2.51, 3.71, 31.49], [-4.14, -1.01, 30.23], [-7.27, 2.14, 40.55], [-5.68, 0.57, 39.23], [-7.27, 2.14, 37.98], [-5.68, 0.57, 36.67], [-7.27, 2.14, 35.37], [-5.68, 0.57, 34.07], [-7.27, 2.14, 32.79], [-5.69, 0.58, 31.5], [-7.27, 2.14, 30.23], [-7.27, -1.0, 40.55], [-5.68, 3.71, 39.23], [-7.27, -1.0, 37.98], [-5.68, 3.71, 36.67], [-7.27, -1.0, 35.37], [-5.68, 3.71, 34.07], [-7.27, -1.0, 32.77], [-5.69, 3.7, 31.51], [-7.27, -1.0, 30.26], [-10.44, 2.14, 40.55], [-8.86, 0.57, 39.23], [-10.45, 2.14, 37.98], [-8.86, 0.57, 36.67], [-10.45, 2.14, 35.37], [-8.86, 0.57, 34.07], [-10.45, 2.14, 32.78], [-8.86, 0.58, 31.5], [-10.45, 2.14, 30.22], [-10.44, -1.0, 40.55], [-8.86, 3.71, 39.23], [-10.45, -1.0, 37.98], [-8.86, 3.71, 36.67], [-10.45, -1.0, 35.37], [-8.86, 3.71, 34.07], [-10.45, -1.0, 32.77], [-8.85, 3.7, 31.51], [-10.4, -1.01, 30.23], [-0.92, 5.28, 40.55], [-12.04, 0.57, 39.23], [-0.92, 5.28, 37.98], [-12.04, 0.57, 36.67], [-0.92, 5.28, 35.37], [-12.04, 0.57, 34.07], [-0.92, 5.28, 32.76], [-12.04, 0.57, 31.49], [-0.95, 5.28, 30.21], [-0.92, 2.14, 40.55], [-12.04, -2.57, 39.23], [-0.92, 2.14, 37.98], [-12.04, -2.58, 36.67], [-0.92, 2.14, 35.37], [-12.04, -2.58, 34.07], [-0.92, 2.14, 32.76], [-12.03, -2.58, 31.49], [-0.89, 2.13, 30.21]], "relaxed_positions_A": [[-9.08, 1.04, 7.45], [-10.89, -0.01, 8.89], [-10.89, 2.09, 10.32], [-9.07, 1.05, 13.34], [-10.89, 0.0, 14.77], [-10.89, 2.1, 16.21], [-9.07, 1.05, 19.22], [-10.89, 0.0, 20.66], [-10.89, 2.1, 22.09], [-8.93, 0.92, 25.27], [-10.96, 0.02, 26.38], [-10.91, 2.07, 27.94], [-5.45, 1.04, 7.45], [-7.27, -0.01, 8.89], [-7.26, 2.09, 10.32], [-5.44, 1.05, 13.34], [-7.26, 0.0, 14.77], [-7.26, 2.1, 16.21], [-5.44, 1.05, 19.22], [-7.26, 0.0, 20.66], [-7.26, 2.1, 22.09], [-5.6, 0.92, 25.27], [-7.27, -0.23, 27.11], [-7.27, 2.15, 28.04], [-7.26, 4.18, 7.45], [-9.08, 3.13, 8.89], [-9.08, -1.06, 10.32], [-7.26, 4.19, 13.34], [-9.07, 3.14, 14.77], [-9.07, -1.05, 16.21], [-7.26, 4.19, 19.22], [-9.07, 3.14, 20.66], [-9.07, -1.05, 22.09], [-7.27, 4.24, 25.28], [-9.17, 3.11, 26.4], [-9.46, -1.16, 28.01], [-1.82, 1.04, 7.45], [-3.64, -0.01, 8.89], [-3.63, 2.09, 10.32], [-1.81, 1.05, 13.34], [-3.63, 0.0, 14.77], [-3.63, 2.1, 16.21], [-1.81, 1.05, 19.22], [-3.63, 0.0, 20.66], [-3.63, 2.1, 22.09], [-1.82, 1.06, 24.94], [-3.57, 0.02, 26.38], [-3.62, 2.07, 27.95], [-3.63, 4.18, 7.45], [-5.45, 3.13, 8.89], [-5.45, -1.06, 10.32], [-3.63, 4.19, 13.34], [-5.44, 3.14, 14.77], [-5.44, -1.05, 16.21], [-3.63, 4.19, 19.22], [-5.44, 3.14, 20.66], [-5.44, -1.05, 22.09], [-3.66, 4.18, 24.97], [-5.36, 3.11, 26.41], [-5.08, -1.16, 28.01], [-10.89, -2.1, 7.45], [-0.01, 6.27, 8.89], [-0.0, 2.09, 10.32], [-10.89, -2.1, 13.34], [0.0, 0.0, 14.77], [0.0, 2.1, 16.21], [-10.89, -2.1, 19.22], [0.0, 0.0, 20.66], [0.0, 2.1, 22.09], [-10.87, -2.11, 24.97], [-0.04, 0.05, 26.36], [-0.14, 2.09, 27.89], [-0.0, 4.18, 7.45], [-1.82, 3.13, 8.89], [-1.82, 5.23, 10.32], [0.0, 4.19, 13.34], [-1.81, 3.14, 14.77], [-1.81, 5.24, 16.21], [0.0, 4.19, 19.22], [-1.81, 3.14, 20.66], [-1.81, 5.24, 22.09], [-0.01, 4.21, 24.94], [-1.79, 3.19, 26.36], [-1.69, 5.23, 27.89], [-4.09, 2.16, 40.6], [-2.5, 0.59, 39.29], [-4.09, 2.16, 38.04], [-2.5, 0.59, 36.73], [-4.09, 2.16, 35.42], [-2.5, 0.59, 34.1], [-4.1, 2.17, 32.82], [-2.5, 0.59, 31.51], [-4.08, 2.16, 30.23], [-4.09, -0.98, 40.6], [-2.5, 3.73, 39.29], [-4.09, -0.99, 38.04], [-2.5, 3.73, 36.73], [-4.09, -0.98, 35.42], [-2.5, 3.73, 34.1], [-4.09, -0.99, 32.81], [-2.52, 3.73, 31.51], [-4.18, -1.02, 30.24], [-7.26, 2.16, 40.6], [-5.68, 0.59, 39.29], [-7.26, 2.16, 38.04], [-5.68, 0.59, 36.73], [-7.27, 2.16, 35.42], [-5.68, 0.58, 34.11], [-7.27, 2.15, 32.84], [-5.67, 0.61, 31.52], [-7.27, 2.16, 30.26], [-7.26, -0.98, 40.6], [-5.68, 3.73, 39.29], [-7.26, -0.99, 38.04], [-5.68, 3.73, 36.73], [-7.27, -0.98, 35.42], [-5.68, 3.74, 34.11], [-7.27, -0.98, 32.78], [-5.7, 3.71, 31.55], [-7.27, -0.88, 30.1], [-10.44, 2.16, 40.6], [-8.85, 0.59, 39.29], [-10.44, 2.16, 38.04], [-8.85, 0.59, 36.73], [-10.44, 2.16, 35.42], [-8.86, 0.58, 34.11], [-10.43, 2.17, 32.82], [-8.86, 0.61, 31.52], [-10.45, 2.16, 30.23], [-10.44, -0.98, 40.6], [-8.85, 3.73, 39.29], [-10.44, -0.99, 38.04], [-8.85, 3.73, 36.73], [-10.44, -0.98, 35.42], [-8.85, 3.74, 34.11], [-10.45, -0.99, 32.81], [-8.83, 3.71, 31.55], [-10.35, -1.02, 30.24], [-0.91, 5.3, 40.6], [-12.03, 0.59, 39.29], [-0.91, 5.3, 38.04], [-12.03, 0.59, 36.73], [-0.92, 5.3, 35.42], [-12.03, 0.59, 34.1], [-0.9, 5.3, 32.8], [-12.03, 0.59, 31.51], [-0.94, 5.29, 30.21], [-0.91, 2.16, 40.6], [-12.03, -2.56, 39.29], [-0.91, 2.16, 38.04], [-12.03, -2.56, 36.73], [-0.92, 2.16, 35.42], [-12.03, -2.55, 34.1], [-0.93, 2.16, 32.8], [-12.01, -2.56, 31.51], [-0.89, 2.15, 30.22]], "largest_force_eV_per_A": 0.05}, "notes_on_the_results": {"warnings": ["The Fermi level has reached r²SCAN's own conduction band, whose carriers hold it back, so the barriers are less sure. The edges are read just behind the relaxed atoms."]}, "run_times": ["structure search with the learned potential PET-MAD and D3 (156 atoms): 132 s on 16 vCPUs (Intel Xeon).", "r²SCAN+rVV10 potentials and edges of a bulk crystal in our DFT code (3 atoms): 5 s on 16 vCPUs (AMD EPYC).", "HSE06 band edges of a bulk crystal in our DFT code (3 atoms): 8 s on 16 vCPUs (AMD EPYC).", "r²SCAN+rVV10 relaxation of a slab in our DFT code, 3 runs (72 to 156 atoms): 51 to 948 s each on 16 vCPUs (AMD EPYC, Intel Xeon).", "r²SCAN+rVV10 single point of a slab in our DFT code (156 atoms): 375 s on 60 vCPUs (Intel Xeon).", "r²SCAN+rVV10 single point of a slab in our DFT code, 2 runs (72 to 84 atoms): 146 to 159 s each on 16 vCPUs (AMD EPYC, Intel Xeon)."]}